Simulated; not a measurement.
{"formula": "MnTc2O8", "space_group": "C2/m", "property": "altermagnetism and spin splitting", "method": {"name": "r²SCAN+rVV10", "program": "dft", "known_error": "Its classing of a given order agreed with a second analysis for all 137 antiferromagnets in our tests, so it is as sure as the calculated order and structure."}, "notes": ["The remaining notes are on the crystal's structure and ground state.", "Without a U, the gap in r²SCAN+rVV10 of a compound with moments on an open d shell can be several times too narrow.", "r²SCAN+rVV10 can choose the wrong magnetic order, or give one to a crystal that really has none."], "values": {"is_altermagnet": false, "largest_spin_moment_within_a_sphere_μB": 3.97}, "structure": {"cell": {"a": 9.768, "b": 5.844, "c": 5.44, "beta": 91.73}, "sites": [["Mn", "2a", 0, 0, 0], ["Tc", "4i", 0.3264, 0, 0.3052], ["O", "4i", 0.1497, 0, 0.2777], ["O", "4i", 0.3675, 0, 0.6094], ["O", "8j", 0.1126, 0.2547, 0.8305]], "relaxed_in": "r²SCAN+rVV10", "starting_structure": "a guess, made by putting other elements into another crystal's structure, and relaxing or resizing it with learned potentials"}, "ground_state": {"method": "r²SCAN+rVV10", "program": "dft", "energy_above_hull_meV_per_atom": 2, "magnetic_order": "antiferromagnetic"}, "notes_on_the_results": {"notes": ["In the calculated order, spins are opposed in all of the Mn–Mn pairs at 5.44 Å and in all at 5.69 Å. The real crystal's pattern can be another.", "It isn't an altermagnet, since a translation takes one spin's atoms to the other's, which makes the two spins' bands the same at every k-point. None of the orders that were searched is one.", "The remaining notes are on the crystal's structure and ground state.", "The crystal's relaxation began in space group P-3m1 with 11 atoms in the primitive cell, and didn't keep that symmetry."]}}